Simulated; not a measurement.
{"title": "Ordered monolayers of R–COOH (R = 12,12,12-trifluorododecyl) on bare Cu(100)", "method": "Plane-wave PAW DFT in VASP 6.6.1, at 0 K with no vibrations. rev-vdW-DF2 relaxed the structures, and r²SCAN+rVV10, optB88-vdW and BEEF-vdW are single points on those. The three vdW-DFs use VASP's recommended PAW datasets at 500 eV, and r²SCAN+rVV10 harder ones at 600 eV. The single points have real-space projectors, a dipole correction and on a metal a finer mesh of k-points than the relaxations. Smearing is Gaussian, of 0.15 eV on a metal and otherwise 0.03, and energies are extrapolated to none. At each density, rigid molecules with extended chains were packed from random starts, the learned potential PET-MAD-S with D3 relaxed and varied the best of those, and DFT relaxed the lowest few. The free molecule is the lowest of up to four conformers, with its chain extended.", "known_errors": "This kind of calculation missed our marks against measured monolayers, each of which was compared at its measured density, or else at the one with the lowest energy per molecule. For 33 layers the change of work function was off by 0.5 to 0.6 eV (69 to 87%, by the functional), mostly too negative, which is about as poor as guessing one value. Only 8 of those were measured from a clean face, and there rev-vdW-DF2 was off by 0.4 eV (56%). The tilts of 22 were off by 23° (109%), mostly too large. The thicknesses of 13 were off by 18%, and the densities of 18 by 19%, both mostly too small. The energies are unchecked. A second, harder search of 55 random layers found a packing over 0.1 eV lower for 3 of them, by up to 0.3 eV (16%). It moved their changes of work function, which depend strongly on the packing, by about 0.14 eV (12%) on average, and by up to 1.6 eV. Finer k-points moved 16 layers' energies by at most 0.02 eV (0.3% on average). The layer is a perfect crystal with at most three molecules in its cell, on a flat face. So small a cell can space the heads unevenly, which overstates a layer's crowding. A real layer has disordered chains, domains and pinholes, and may rebuild the face, as thiolates do on Cu, Ag and Au by binding adatoms. The search started from the stated form of the head, with acidic protons free to move, so another form may be lower. No barrier to forming the layer, or to its falling apart, was calculated. The energies leave out the entropy that a gas loses on binding, and any solvent, so they don't by themselves say which density forms. ", "face": {"name": "bare Cu(100)", "made": "The slab was cut from the bulk crystal, with 4 atomic layers. The lowest 2 are held at the bulk's places. It keeps the lattice constants of r²SCAN+rVV10, and was relaxed again in each layer's own cell."}, "molecule": {"formula": "C₁₃H₂₃F₃O₂", "smiles": "OC(=O)CCCCCCCCCCCC(F)(F)F", "R": "12,12,12-trifluorododecyl"}, "equation": "R–COOH → RCOO* + ½ H₂", "notation": "* marks what is on the face, and a negative energy is downhill from the clean face and the gas. A tilt is from the face's normal, and the thickness runs from the clean face's highest atom to each molecule's highest, both other than H, and is averaged over the cell's molecules. The change of work function is that of the vacuum level over the face, against that under the slab.", "layers": [{"molecules_per_nm²": 4.51, "area_per_molecule_Å²": 22.2, "molecules_in_the_cell": 2, "k_points": "5×7", "energy_of_the_equation_per_molecule_eV": {"rev-vdW-DF2": -1.86, "r²SCAN+rVV10": -2.16, "optB88-vdW": -2.41, "BEEF-vdW": -1.52}, "energy_per_area_in_rev-vdW-DF2_eV_per_nm²": -8.4, "change_of_work_function_eV": {"r²SCAN+rVV10": 0.55, "BEEF-vdW": 0.78}, "work_function_of_the_clean_slab_eV": {"rev-vdW-DF2": 4.81, "r²SCAN+rVV10": 4.65, "optB88-vdW": 4.85, "BEEF-vdW": 4.73}, "tilt_of_each_tail_degrees": [34, 34], "thickness_Å": 16.5, "gauche_bonds_within_the_cell's_tails": 0, "each_molecule's_bonds_to_the_face_Å": ["O–Cu 1.96, O–Cu 1.98", "O–Cu 2.03, O–Cu 2.06, O–Cu 2.15"], "packings_relaxed_with_the_potential": 80, "DFT's_other_packings_above_it_eV_per_molecule": [0.01, 0.02]}, {"molecules_per_nm²": 3.94, "area_per_molecule_Å²": 25.4, "molecules_in_the_cell": 1, "k_points": "8×9", "energy_of_the_equation_per_molecule_eV": {"rev-vdW-DF2": -1.91, "r²SCAN+rVV10": -2.24, "optB88-vdW": -2.45, "BEEF-vdW": -1.4}, "energy_per_area_in_rev-vdW-DF2_eV_per_nm²": -7.5, "change_of_work_function_eV": {"rev-vdW-DF2": 0.38, "r²SCAN+rVV10": 0.34, "BEEF-vdW": 0.55}, "work_function_of_the_clean_slab_eV": {"rev-vdW-DF2": 4.82, "r²SCAN+rVV10": 4.66, "optB88-vdW": 4.84, "BEEF-vdW": 4.73}, "tilt_of_each_tail_degrees": [46], "thickness_Å": 13.9, "gauche_bonds_within_the_cell's_tails": 0, "each_molecule's_bonds_to_the_face_Å": ["O–Cu 2.04, O–Cu 2.06, O–Cu 2.11"], "packings_relaxed_with_the_potential": 75, "DFT's_other_packings_above_it_eV_per_molecule": [0.0, 0.0]}, {"molecules_per_nm²": 3.16, "area_per_molecule_Å²": 31.7, "molecules_in_the_cell": 1, "k_points": "7×7", "energy_of_the_equation_per_molecule_eV": {"rev-vdW-DF2": -1.87, "r²SCAN+rVV10": -2.17, "optB88-vdW": -2.4, "BEEF-vdW": -1.49}, "energy_per_area_in_rev-vdW-DF2_eV_per_nm²": -5.9, "change_of_work_function_eV": {"rev-vdW-DF2": -0.18, "r²SCAN+rVV10": -0.22, "BEEF-vdW": -0.03}, "work_function_of_the_clean_slab_eV": {"rev-vdW-DF2": 4.81, "r²SCAN+rVV10": 4.66, "optB88-vdW": 4.85, "BEEF-vdW": 4.73}, "tilt_of_each_tail_degrees": [55], "thickness_Å": 12.3, "gauche_bonds_within_the_cell's_tails": 0, "each_molecule's_bonds_to_the_face_Å": ["O–Cu 2.01, O–Cu 2.06, O–Cu 2.19"], "packings_relaxed_with_the_potential": 68, "DFT's_other_packings_above_it_eV_per_molecule": [0.02, 0.05]}], "between_the_densities": {"molecules_per_nm²_with_the_lowest_energy_per_molecule": {"rev-vdW-DF2": 3.94, "r²SCAN+rVV10": 3.94, "optB88-vdW": 3.94, "BEEF-vdW": 4.51}, "one_density_is_within_0.05_eV_of_the_lowest_in_every_method": false, "energy_of_each_added_molecule_eV": {"from 3.16 to 3.94 per nm²": {"rev-vdW-DF2": -2.0, "r²SCAN+rVV10": -2.5, "optB88-vdW": -2.7, "BEEF-vdW": -1.0}, "from 3.94 to 4.51 per nm²": {"rev-vdW-DF2": -1.6, "r²SCAN+rVV10": -1.5, "optB88-vdW": -2.1, "BEEF-vdW": -2.4}}, "note": "An added molecule's energy is a small difference between two layers, which magnifies their errors several times."}, "structure_of_one_layer": {"molecules_per_nm²": 4.51, "cell_Å": [[-7.552, 2.518, 0.0], [-2.518, -5.035, 0.0], [0.0, 0.0, 42.0]], "atoms_Å": ["Cu -6.29 -1.26 1.00 held", "Cu -5.04 0.00 2.78 held", "Cu -3.78 1.27 4.62", "Cu -5.07 -2.54 6.51", "Cu -6.29 1.26 1.00 held", "Cu -7.55 -2.52 2.78 held", "Cu -6.27 -1.25 4.66", "Cu -4.99 0.04 6.48", "Cu -3.78 -1.26 1.00 held", "Cu -2.52 0.00 2.78 held", "Cu -3.77 -3.77 4.61", "Cu -2.52 -2.49 6.46", "Cu -3.78 1.26 1.00 held", "Cu -5.04 -2.52 2.78 held", "Cu -3.80 -1.27 4.65", "Cu -2.51 -0.03 6.34", "Cu -1.26 -1.26 1.00 held", "Cu 0.00 0.00 2.78 held", "Cu -8.80 -1.25 4.63", "Cu -7.55 0.01 6.52", "Cu -3.78 -3.78 1.00 held", "Cu -2.52 -2.52 2.78 held", "Cu -1.25 -1.28 4.65", "Cu -0.00 -0.01 6.45", "Cu -8.81 -1.26 1.00 held", "Cu -7.55 0.00 2.78 held", "Cu -6.31 1.25 4.65", "Cu -7.57 -2.51 6.36", "O -5.09 -0.01 8.44", "C -6.21 -0.20 9.03", "O -7.36 -0.12 8.49", "C -6.17 -0.62 10.49", "C -4.78 -0.60 11.11", "C -4.79 -1.10 12.56", "C -3.41 -1.10 13.20", "C -3.42 -1.60 14.64", "C -2.04 -1.59 15.30", "C -2.06 -2.08 16.74", "C -0.69 -2.08 17.41", "C -0.74 -2.55 18.86", "C 0.63 -2.55 19.55", "C 0.52 -2.94 21.03", "C 1.82 -2.81 21.76", "F 2.28 -1.51 21.83", "F 2.83 -3.52 21.15", "F 1.75 -3.26 23.04", "H -6.88 0.01 11.05", "H -6.59 -1.64 10.51", "H -4.37 0.42 11.07", "H -4.10 -1.22 10.50", "H -5.48 -0.48 13.16", "H -5.21 -2.13 12.59", "H -2.72 -1.73 12.60", "H -2.99 -0.08 13.17", "H -3.84 -2.62 14.68", "H -4.11 -0.97 15.24", "H -1.62 -0.57 15.26", "H -1.35 -2.23 14.70", "H -2.49 -3.10 16.78", "H -2.75 -1.45 17.33", "H -0.26 -1.06 17.37", "H 0.01 -2.72 16.83", "H -1.18 -3.57 18.90", "H -1.43 -1.91 19.43", "H 1.08 -1.56 19.45", "H 1.30 -3.26 19.03", "H 0.18 -3.98 21.15", "H -0.21 -2.30 21.55", "O -4.83 -3.12 8.44", "C -3.75 -3.65 8.83", "O -2.67 -3.70 8.12", "C -3.71 -4.30 10.20", "C -2.33 -4.31 10.86", "C -2.38 -4.83 12.30", "C -1.01 -4.83 12.99", "C -1.05 -5.32 14.44", "C 0.32 -5.31 15.12", "C 0.30 -5.79 16.57", "C 1.67 -5.78 17.24", "C 1.64 -6.25 18.69", "C 3.02 -6.22 19.36", "C 2.97 -6.68 20.81", "C 4.30 -6.63 21.51", "F 4.80 -5.36 21.63", "F 5.26 -7.34 20.82", "F 4.25 -7.16 22.76", "H -4.46 -3.80 10.83", "H -4.07 -5.34 10.05", "H -1.91 -3.29 10.84", "H -1.64 -4.93 10.25", "H -3.08 -4.21 12.89", "H -2.80 -5.85 12.32", "H -0.31 -5.46 12.41", "H -0.58 -3.81 12.96", "H -1.48 -6.34 14.47", "H -1.74 -4.68 15.02", "H 0.75 -4.29 15.08", "H 1.02 -5.95 14.53", "H -0.12 -6.82 16.61", "H -0.40 -5.16 17.15", "H 2.09 -4.75 17.19", "H 2.37 -6.41 16.66", "H 1.23 -7.28 18.74", "H 0.94 -5.62 19.27", "H 3.43 -5.19 19.31", "H 3.72 -6.87 18.79", "H 2.61 -7.72 20.89", "H 2.27 -6.06 21.40"]}, "run_times": ["rev-vdW-DF2 relaxation of a molecule in VASP, with the learned potential PET-MAD-S choosing the steps, 2 runs (41 atoms): 472 to 849 s each on 32 vCPUs (AMD EPYC).", "single points of a molecule in VASP, in rev-vdW-DF2, optB88-vdW, BEEF-vdW (41 atoms): 527 s on 32 vCPUs (AMD EPYC).", "single points of a molecule in VASP, in r²SCAN+rVV10 (41 atoms): 388 s on 32 vCPUs (Intel Xeon).", "rev-vdW-DF2 relaxation of a molecule in VASP, with the learned potential PET-MAD-S choosing the steps (2 atoms): 160 s on 8 vCPUs (AMD EPYC).", "single points of a molecule in VASP, in rev-vdW-DF2, optB88-vdW, BEEF-vdW (2 atoms): 206 s on 8 vCPUs (AMD EPYC).", "single points of a molecule in VASP, in r²SCAN+rVV10 (2 atoms): 183 s on 8 vCPUs (AMD EPYC).", "search over packings with the learned potential PET-MAD-S and D3 (108 atoms): 615 s on 32 vCPUs (AMD EPYC).", "rev-vdW-DF2 relaxation in VASP, with the learned potential PET-MAD-S choosing the steps, 9 runs (56 to 108 atoms): 1,086 to 5,290 s each on 32 vCPUs (AMD EPYC, Intel Xeon).", "rev-vdW-DF2 relaxation in VASP, with the learned potential PET-MAD-S choosing the steps, 7 runs (16 to 28 atoms): 561 to 1,261 s each on 16 vCPUs (AMD EPYC, Intel Xeon).", "single points in VASP, in rev-vdW-DF2, optB88-vdW, BEEF-vdW, 4 runs (56 to 108 atoms): 1,243 to 3,156 s each on 32 vCPUs (AMD EPYC, Intel Xeon).", "single points in VASP, in r²SCAN+rVV10, 6 runs (16 to 108 atoms): 1,083 to 3,953 s each on 32 vCPUs (AMD EPYC, Intel Xeon).", "single points in VASP, in rev-vdW-DF2, with spin, 3 runs (56 to 108 atoms): 589 to 1,152 s each on 32 vCPUs (AMD EPYC, Intel Xeon).", "single points in VASP, in rev-vdW-DF2, optB88-vdW, BEEF-vdW, 4 runs (16 to 28 atoms): 1,413 to 3,176 s each on 16 vCPUs (AMD EPYC, Intel Xeon).", "search over packings with the learned potential PET-MAD-S and D3, 2 runs (56 to 60 atoms): 210 to 281 s each on 16 vCPUs (AMD EPYC)."]}